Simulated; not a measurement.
{"formula": "SnAtBr", "space_group": "Pnma", "property": "orbital make-up of the electronic states", "method": {"name": "r²SCAN+rVV10, with Löwdin's projections of the states", "program": "our DFT code", "known_error": "In our tests on 61 crystals, our DFT code and VASP agreed within 0.05 eV on a centre and 1 point on a share nine times in ten, but another choice of orbitals often changes a share by 10 to 60% of itself, and typically moves a centre by 0.1 eV, or by 0.3 for an early metal's d and 0.7 for a metal's p."}, "notes": ["Our DFT code projects the states on free atoms' orbitals, made orthogonal by Löwdin's method, and our own script averages over energy, so counts and shares are approximate.", "A shell's centre is the mean energy of the middle 80% of its filled states, over all its element's atoms, and its marks are the means around their 10% and 90% points. Its count includes its share of the bonds, so a formally empty shell has one too.", "Energies are from the valence-band top, and states are counted down to −17 eV. A shell may have gaps between its marks, so its centre is a mean and needn't be a level. Weight in a distant band can pull a mark far out, and the centre too.", "The shares of the highest filled and the lowest empty state are means over any states that are degenerate with them. Those within 0.3 eV can differ, since a flatter band nearby can outweigh that state.", "The rest of the states lies in shells that aren't named, such as most elements' outer s, or in no orbital, as between the atoms.", "These states are calculated without spin–orbit coupling, which would split At 6p, Br 4p and Sn 5p.", "The remaining notes are on the crystal's structure and ground state.", "Nearly all the compounds of At from which the hull is built are copies of like elements' compounds, so a missing competing phase is likelier than usual.", "Spin–orbit coupling, left out unless a result names it, is strong in At. In our r²SCAN tests it raised four astatides' formation energies by 0.2 eV per At atom, lowered KAtF₄'s by as much, and narrowed the astatides' gaps by up to 0.9 eV.", "The gap in r²SCAN+rVV10 is typically 20 to 30% too narrow, by our tests.", "With spin–orbit coupling a gap in r²SCAN+rVV10 is usually too narrow, so it needn't be nearer the real one than the gap without."], "structure": {"cell": {"a": 8.958, "b": 4.427, "c": 10.726}, "sites": [["Sn", "4c", 0.1279, 0.25, 0.1569], ["At", "4c", 0.5054, 0.25, 0.833], ["Br", "4c", 0.3465, 0.25, 0.4481]], "relaxed_in": "r²SCAN+rVV10", "starting_structure": "a guess, made by putting other elements into another crystal's structure, with its cell estimated from like compounds, by learned potentials and a fit to DFT's volumes"}, "values": {"filled_shells": {"Sn 5s": {"electrons_per_atom": 1.9, "centre_eV": -5.36, "lower_mark_eV": -7.1, "upper_mark_eV": -0.6}, "Sn 5p": {"electrons_per_atom": 1.6, "centre_eV": null, "lower_mark_eV": null, "upper_mark_eV": -0.9}, "At 6p": {"electrons_per_atom": 5.2, "centre_eV": -1.45, "lower_mark_eV": -3.8, "upper_mark_eV": -0.4}, "Br 4p": {"electrons_per_atom": 5.3, "centre_eV": -2.57, "lower_mark_eV": -4.7, "upper_mark_eV": -1.0}}, "shares_within_0.3_eV_of_the_valence_band_top_percent": {"At 6p": 61, "Sn 5s": 16, "Br 4p": 15, "Sn 5p": 7, "the rest": 1}, "shares_within_0.3_eV_of_the_conduction_band_bottom_percent": {"Sn 5p": 73, "At 6p": 11, "Br 4p": 3, "Sn 5s": 2, "the rest": 11}, "shares_of_the_highest_filled_state_percent": {"At 6p": 68, "Sn 5s": 16, "Br 4p": 10, "Sn 5p": 5, "the rest": 1}, "shares_of_the_lowest_empty_state_percent": {"Sn 5p": 75, "At 6p": 8, "Br 4p": 2, "Sn 5s": 2, "the rest": 13}}, "ground_state": {"method": "r²SCAN+rVV10", "program": "our DFT code", "energy_above_hull_meV_per_atom": 0, "magnetic_order": "none"}, "notes_on_the_results": {"notes": ["Part of Sn 5p lies far down, among the s bands, which pull its lower mark down to −11.7 eV, and can pull its centre too, which comes out at −3.30 eV, so neither is given as a value."]}, "run_times": {"this_property": ["Our DFT code, r²SCAN+rVV10 single point with density of states (12 atoms, 54 k-points, 546-point k-mesh for the density of states): 37 s on 16 vCPUs (Intel Xeon)."]}}